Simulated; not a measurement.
{"series": "Ordered monolayers: R = butyl; bare rutile SnO₂(110); 2.33 molecules per nm²", "what_changes": "the head", "about": "These values are gathered from the members' own records, and the series may have further members that aren't given here. A pair of members is compared in the methods that have both. The methods disagree on it if two put it in opposite orders, each by more than any stated margin, and it's otherwise too close to tell if one is within that margin. Signs are counted likewise. A percentage is null where the mean size is within the margin. Agreement between methods doesn't show that they're right.", "quantities": [{"quantity": "the energy of the equation, per molecule, in eV", "methods_and_checks": ["Plane-wave PAW DFT in VASP 6.6.1, at 0 K with no vibrations. rev-vdW-DF2 relaxed the structures, and r²SCAN+rVV10, optB88-vdW and BEEF-vdW are single points on those. These calculations missed our marks against measured monolayers, as their changes of work function are off by 69 to 87%, mostly too negative, and their energies are unchecked. A second, harder search of 55 random layers found a packing over 0.1 eV lower for 3 of them, by up to 0.3 eV (16%). It moved their changes of work function, which depend strongly on the packing, by about 0.14 eV (12%) on average, and by up to 1.6 eV."], "members": [{"member": "R–COOH → RCOO* + H*", "rev-vdW-DF2": -2.82, "r²SCAN+rVV10": -3.23, "optB88-vdW": -3.07, "BEEF-vdW": -2.48}, {"member": "R–NH₂ → RNH₂*", "rev-vdW-DF2": -2.14, "r²SCAN+rVV10": -2.33, "optB88-vdW": -2.32, "BEEF-vdW": -1.74}, {"member": "R–OH → RO* + H*", "rev-vdW-DF2": -2.1, "r²SCAN+rVV10": -2.38, "optB88-vdW": -2.29, "BEEF-vdW": -1.63}, {"member": "R–PO(OH)₂ → RPO₃H* + H*", "note": "Protons moved as it relaxed. In each cell the molecules have given 2 to the face, where by the equation they give 1. The values are of the relaxed structure.", "rev-vdW-DF2": -3.97, "r²SCAN+rVV10": -4.53, "optB88-vdW": -4.23, "BEEF-vdW": -3.3}, {"member": "R–SH → RS* + H*", "rev-vdW-DF2": -2.26, "r²SCAN+rVV10": -2.54, "optB88-vdW": -2.44, "BEEF-vdW": -1.8}, {"member": "R–SO₃H → RSO₃* + H*", "rev-vdW-DF2": -3.23, "r²SCAN+rVV10": -3.74, "optB88-vdW": -3.52, "BEEF-vdW": -2.76}], "agreement": {"margin": 0.1, "all methods": {"on_each_member's_sign": {"agree": 6, "disagree": 0}, "on_each_pair's_order": {"agree": 13, "disagree": 0, "too_close_to_tell": 2}}, "r²SCAN+rVV10 against rev-vdW-DF2": {"on_each_member's_sign": {"agree": 6, "disagree": 0}, "on_each_pair's_order": {"agree": 14, "disagree": 0, "too_close_to_tell": 1}, "mean_difference": -0.372, "mean_absolute_difference_as_percent_of_the_mean_size": 13.5, "mean_absolute_difference_in_changes_between_members_as_percent_of_their_mean_size": 20.3}, "optB88-vdW against rev-vdW-DF2": {"on_each_member's_sign": {"agree": 6, "disagree": 0}, "on_each_pair's_order": {"agree": 14, "disagree": 0, "too_close_to_tell": 1}, "mean_difference": -0.225, "mean_absolute_difference_as_percent_of_the_mean_size": 8.2, "mean_absolute_difference_in_changes_between_members_as_percent_of_their_mean_size": 6.4}, "BEEF-vdW against rev-vdW-DF2": {"on_each_member's_sign": {"agree": 6, "disagree": 0}, "on_each_pair's_order": {"agree": 13, "disagree": 0, "too_close_to_tell": 2}, "mean_difference": 0.468, "mean_absolute_difference_as_percent_of_the_mean_size": 17.0, "mean_absolute_difference_in_changes_between_members_as_percent_of_their_mean_size": 14.2}}}, {"quantity": "the change of work function, in eV", "methods_and_checks": ["Plane-wave PAW DFT in VASP 6.6.1, at 0 K with no vibrations. rev-vdW-DF2 relaxed the structures, and r²SCAN+rVV10, optB88-vdW and BEEF-vdW are single points on those. These calculations missed our marks against measured monolayers, as their changes of work function are off by 69 to 87%, mostly too negative, and their energies are unchecked. A second, harder search of 55 random layers found a packing over 0.1 eV lower for 3 of them, by up to 0.3 eV (16%). It moved their changes of work function, which depend strongly on the packing, by about 0.14 eV (12%) on average, and by up to 1.6 eV."], "members": [{"member": "R–COOH → RCOO* + H*", "rev-vdW-DF2": -1.92, "r²SCAN+rVV10": -1.99, "optB88-vdW": -1.92, "BEEF-vdW": -1.88}, {"member": "R–NH₂ → RNH₂*", "rev-vdW-DF2": -2.04, "r²SCAN+rVV10": -2.1, "optB88-vdW": -2.04, "BEEF-vdW": -2.02}, {"member": "R–OH → RO* + H*", "rev-vdW-DF2": -1.25, "r²SCAN+rVV10": -1.31, "optB88-vdW": -1.25, "BEEF-vdW": -1.19}, {"member": "R–PO(OH)₂ → RPO₃H* + H*", "note": "Protons moved as it relaxed. In each cell the molecules have given 2 to the face, where by the equation they give 1. The values are of the relaxed structure.", "rev-vdW-DF2": -1.22, "r²SCAN+rVV10": -1.24, "optB88-vdW": -1.21, "BEEF-vdW": -1.12}, {"member": "R–SH → RS* + H*", "rev-vdW-DF2": -1.33, "r²SCAN+rVV10": -1.31, "optB88-vdW": -1.33, "BEEF-vdW": -1.26}, {"member": "R–SO₃H → RSO₃* + H*", "rev-vdW-DF2": -1.96, "r²SCAN+rVV10": -2.01, "optB88-vdW": -1.97, "BEEF-vdW": -1.91}], "agreement": {"margin": 0.3, "all methods": {"on_each_member's_sign": {"agree": 6, "disagree": 0}, "on_each_pair's_order": {"agree": 9, "disagree": 0, "too_close_to_tell": 6}}, "r²SCAN+rVV10 against rev-vdW-DF2": {"on_each_member's_sign": {"agree": 6, "disagree": 0}, "on_each_pair's_order": {"agree": 9, "disagree": 0, "too_close_to_tell": 6}, "mean_difference": -0.04, "mean_absolute_difference_as_percent_of_the_mean_size": 2.9, "mean_absolute_difference_in_changes_between_members_as_percent_of_their_mean_size": 8.5}, "optB88-vdW against rev-vdW-DF2": {"on_each_member's_sign": {"agree": 6, "disagree": 0}, "on_each_pair's_order": {"agree": 9, "disagree": 0, "too_close_to_tell": 6}, "mean_difference": 0.0, "mean_absolute_difference_as_percent_of_the_mean_size": 0.2, "mean_absolute_difference_in_changes_between_members_as_percent_of_their_mean_size": 1.5}, "BEEF-vdW against rev-vdW-DF2": {"on_each_member's_sign": {"agree": 6, "disagree": 0}, "on_each_pair's_order": {"agree": 9, "disagree": 0, "too_close_to_tell": 6}, "mean_difference": 0.0567, "mean_absolute_difference_as_percent_of_the_mean_size": 3.5, "mean_absolute_difference_in_changes_between_members_as_percent_of_their_mean_size": 7.3}}}]}